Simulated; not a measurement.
{"material": "P4/mmm TiAlN₂(001) [rock salt (100)] on P6₃/mmc MoSe₂(0001)", "family": "metals on semiconductors and insulators", "design": {"substrate": "MoSe2", "film": "TiAlN2", "fit": 1}, "method": "One abrupt interface between two stoichiometric slabs in vacuum, at 0 K, with the film strained to the substrate. Indices are on the axes of each space group's standard setting. Each crystal was relaxed beforehand in r²SCAN+rVV10 in VASP. The learned potential PET-MAD ranked its faces and endings, and with D3 chose the arrangement, and but for magnetic metals and some other magnets set the film's thinning and inner displacements and each slab's far face, which DFT holds as they are. r²SCAN+rVV10 in our DFT code (PAW, 480 eV, dipole correction) relaxed up to 6 Å on each side of the interface, and the same atoms of each slab alone, for up to three pairs of endings. The values are those of the pair with the highest work of separation less the cost of its two cuts, which is the potential's less what the bare slabs gain in DFT. Band edges are those of the unstrained bulk crystals in HSE06, plus any spin–orbit shift from r²SCAN in VASP, lined up by the atoms' potentials in each slab's middle, and followed to the interface along any field there.", "check_against_measurements": {"summary": "The barriers were compared with published measurements on 249 pairs, whatever face was measured and with a pair's two barriers related by its measured gap, and were 0.45 eV off for electrons and 0.53 for holes (root mean square), with the largest misses on wide gaps. Their differences between two substrates under one metal beat predicting none, though for electrons only narrowly without the gaps of over 5 eV, but those between two metals on one substrate didn't: they were 0.44 eV off against 0.38, though 70% of those measured at 0.2 eV or more had the right sign. The works were compared with those of 62 pairs, mostly from liquid drops on ceramics or glass and then raised by 28% (the median by which the solid metals' calculated surface energies exceed their liquids' measured surface tensions), and were 0.76 J/m² too high on average, most of all on nitrides, SiC and diamond, and their differences were worse than predicting none (1.04 against 0.54 J/m²). The dipole is unchecked. Where two metals' barriers were calculated to differ by 0.65 eV or more, the measured difference was typically a third of that, so a ranking of metals is the calculation's, and may not hold in real contacts. The 25 electron barriers that were calculated at 0.6 eV or less, with 1.5 eV or more for holes, were 0.5 eV too low on average. About a fifth of the library was added after this comparison: most of its magnets, ordered alloys and semimetals, every crystal of over 24 atoms, and those with Pr, Nd or a noble gas. Eleven electron barriers with those metals, seven of them Cr's, were then 0.77 eV off, or 0.43 without Cr on BN, which was 2.2 eV too low. Three more were stopped unfinished.", "properties": {"electron barrier": {"bar": "missed, with an error in a change of substrate of 0.63 eV, against a bar of 0.40 and 1.31 for predicting no change", "least_change_taken_as_resolved": "0.65 eV"}, "hole barrier": {"bar": "missed, with an error in a change of substrate of 0.80 eV, against a bar of 0.40 and 1.71 for predicting no change", "least_change_taken_as_resolved": "0.8 eV"}}, "failed": {"a barrier's change between two metals on one substrate": "an error of 0.44 eV, against a bar of 0.40 and 0.38 for predicting no change", "work of separation": "an error in a change of 1.04 J/m², against a bar of 0.45 and 0.54 for predicting no change"}}, "known_limit": "Against measurements of liquid metals on crystals with a gap, this method's works of separation did worse than predicting no change. They are those of ideal, clean faces, and can be many times the measured ones, above all on diamond, SiC and nitrides.", "warnings": ["Under this face, TiAlN₂'s ordered cell has planes with unlike shares of Al and Ti, where a random alloy's are alike. So its bare levels and the values belong to this ordering and ending, and needn't be the alloy's.", "TiAlN₂ is a small ordered cell, which stands for a crystal whose mixed atoms are usually disordered.", "Nothing tests how far the two crystals would react in time, or whether this interface could be grown. Other faces, endings or oxygen contents can give very different values."], "substrate": {"formula": "MoSe2", "space_group": "P6_3/mmc", "lattice_lengths_A": [3.31, 3.31, 13.126], "face": "(0001)", "cells_in_the_ending": 1, "outer_planes_before_relaxing": "Se, Mo at 1.7 Å", "on_the_relaxed_bare_face": "each element's outermost atom lies at a depth of 0.0 Å for Se and 1.7 Å for Mo", "hse06_gap_eV": 1.4, "r2scan_rvv10_gap_without_spin_orbit_coupling_eV": 1.0, "spin_orbit_coupling_included": true, "bare_ionisation_energy_eV": 5.4, "bare_electron_affinity_eV": 4.0}, "film": {"formula": "TiAlN2", "space_group": "P4/mmm", "lattice_lengths_A": [2.923, 2.923, 4.207], "face": "(001)", "cells_in_the_ending": 1, "outer_planes_before_relaxing": "TiN, AlN at 2.1 Å", "on_the_relaxed_bare_face": "each element's outermost atom lies at a depth of 0.0 Å for N, 0.1 Å for Ti and 2.1 Å for Al", "note": "The lattice lengths are the unstrained crystal's, and the bare levels the strained film's.", "bare_work_function_eV": 1.6}, "fit": "8 cells of TiAlN₂(001) on 7 of MoSe₂(0001), with [010] along [1-100], in 66.4 Å² and 180 atoms; the film is strained by −0.9% and −1.9% in the plane and +1.4% along its normal", "values": {"electron_barrier_eV": 0.38, "hole_barrier_eV": 1.02, "work_of_separation_J_per_m2": 1.16, "shortest_distance_across_A": 2.73, "interface_dipole_eV": -2.78}, "standard_errors": {}, "definitions": {"electron_barrier_eV": "The substrate's conduction edge less the Fermi level.", "hole_barrier_eV": "The Fermi level less the substrate's valence edge.", "work_of_separation_J_per_m2": "The energy to part the interface into two relaxed slabs, with the film still strained.", "shortest_distance_across_A": "The shortest distance between an atom of the substrate and one of the film.", "interface_dipole_eV": "How far joining raises the film's levels against the substrate's, from where a common vacuum level puts them."}, "search": ["the learned potential PET-MAD, with D3's dispersion, relaxed 32 placings of 2 pairs of endings, and has a work of separation of 1.36 J/m² for this one", "MoSe₂ ends, before relaxing and in one cell of its face, in Se, Mo at 1.7 Å", "TiAlN₂ ends, before relaxing and in one cell of its face, in TiN, AlN at 2.1 Å", "TiAlN₂'s indices are on its ordered cell's axes, and its (001) is the (100) face of its parent rock salt"], "other_endings": ["in the same DFT with TiAlN₂ ending in AlN, TiN at 2.1 Å, which ranks 0.46 J/m² behind: electron barrier 0.36 eV, hole barrier 1.04 eV, dipole −1.86 eV and work of separation 0.70 J/m², with a bare work function of 2.50 eV for TiAlN₂ and Al–Se nearest across (its joined cell's furthest atom, of Se, moved 0.15 Å)"], "bonding": "shortest distance across 2.73 Å (Ti–Se, the film's atom first); contacts within 1.17 times their covalent radii and 0.7 Å of both atoms' shortest: Ti–Se 12.0 per nm² at 2.73–3.20 Å", "structure": {"cell_A": [[0.0, 5.733, 0.0], [-11.585, -2.867, 0.0], [0.0, 0.0, 50.4]], "symbols": "Se Mo Se Se Mo Se Se Mo Se Se Mo Se Se Mo Se Se Mo Se Se Mo Se Se Mo Se Se Mo Se Se Mo Se Se Mo Se Se Mo Se Se Mo Se Se Mo Se Se Mo Se Se Mo Se Se Mo Se Se Mo Se Se Mo Se Se Mo Se Se Mo Se Se Mo Se Se Mo Se Se Mo Se Se Mo Se Se Mo Se Se Mo Se Se Mo Se Al N Ti N Al N Ti N Al N Ti N Al N Ti N Al N Ti N Al N Ti N Al N Ti N Al N Ti N Al N Ti N Al N Ti N Al N Ti N Al N Ti N Al N Ti N Al N Ti N Al N Ti N Al N Ti N Al N Ti N Al N Ti N Al N Ti N Al N Ti N Al N Ti N Al N Ti N Al N Ti N Al N Ti N", "substrate_atoms": 84, "positions_from_the_learned_potential_A": [[-8.27, 0.96, 7.03], [-9.93, 1.91, 8.69], [-8.27, 0.95, 10.33], [-9.93, 1.91, 13.62], [-8.27, 0.96, 15.28], [-9.93, 1.91, 16.94], [-8.27, 0.96, 20.18], [-9.93, 1.91, 21.84], [-8.27, 0.96, 23.5], [-9.93, 1.92, 26.66], [-8.29, 0.96, 28.32], [-9.96, 1.92, 29.96], [-4.96, 0.96, 7.03], [-6.62, 1.91, 8.69], [-4.96, 0.95, 10.33], [-6.62, 1.91, 13.62], [-4.96, 0.96, 15.28], [-6.62, 1.91, 16.94], [-4.96, 0.96, 20.18], [-6.62, 1.91, 21.84], [-4.96, 0.96, 23.5], [-6.63, 1.91, 26.66], [-4.97, 0.96, 28.31], [-6.65, 1.93, 29.94], [-6.62, 3.82, 7.03], [-8.27, -0.96, 8.69], [-6.62, 3.82, 10.33], [-8.27, -0.96, 13.62], [-6.62, 3.82, 15.28], [-8.27, -0.96, 16.94], [-6.62, 3.82, 20.18], [-8.27, -0.96, 21.84], [-6.62, 3.82, 23.5], [-8.27, -0.95, 26.66], [-6.61, 3.82, 28.32], [-8.24, -0.95, 29.95], [-1.65, 0.96, 7.03], [-3.31, 1.91, 8.69], [-1.65, 0.95, 10.33], [-3.31, 1.91, 13.62], [-1.66, 0.96, 15.28], [-3.31, 1.91, 16.94], [-1.66, 0.96, 20.18], [-3.31, 1.91, 21.84], [-1.66, 0.96, 23.5], [-3.31, 1.91, 26.66], [-1.65, 0.96, 28.31], [-3.32, 1.93, 29.93], [-3.31, 3.82, 7.03], [-4.96, -0.96, 8.69], [-3.31, 3.82, 10.33], [-4.96, -0.96, 13.62], [-3.31, 3.82, 15.28], [-4.96, -0.96, 16.94], [-3.31, 3.82, 20.18], [-4.96, -0.96, 21.84], [-3.31, 3.82, 23.5], [-4.96, -0.95, 26.66], [-3.31, 3.82, 28.31], [-4.94, -0.95, 29.96], [-9.93, -1.91, 7.03], [-11.58, -0.96, 8.69], [-9.93, -1.91, 10.33], [0.0, 1.91, 13.62], [-9.93, -1.91, 15.28], [0.0, 1.91, 16.94], [-9.93, -1.91, 20.18], [0.0, 1.91, 21.84], [-9.93, -1.91, 23.5], [-11.58, -0.95, 26.66], [-9.92, -1.91, 28.32], [-11.57, -0.94, 29.94], [-11.58, 0.96, 7.03], [-1.65, 4.78, 8.69], [-11.58, 0.95, 10.33], [-1.66, 4.78, 13.62], [0.0, 3.82, 15.28], [-1.66, 4.78, 16.94], [0.0, 3.82, 20.18], [-1.66, 4.78, 21.84], [0.0, 3.82, 23.5], [-1.66, 4.78, 26.65], [-0.01, 3.82, 28.31], [-1.67, 4.78, 29.96], [-3.25, 3.36, 43.28], [-4.7, -0.95, 43.37], [-4.7, -0.95, 41.19], [-3.25, 3.35, 41.18], [-3.25, 3.35, 39.08], [-4.7, -0.95, 39.08], [-4.7, -0.95, 36.98], [-3.25, 3.35, 36.99], [-3.25, 3.37, 34.86], [-4.7, -0.95, 34.89], [-4.71, -0.95, 32.77], [-3.25, 3.36, 32.87], [-3.25, 0.49, 43.28], [-4.7, 1.92, 43.37], [-4.7, 1.92, 41.19], [-3.25, 0.49, 41.18], [-3.25, 0.49, 39.08], [-4.7, 1.92, 39.08], [-4.7, 1.92, 36.97], [-3.25, 0.49, 36.99], [-3.25, 0.48, 34.86], [-4.7, 1.92, 34.88], [-4.69, 1.92, 32.82], [-3.25, 0.48, 32.86], [-6.15, 3.36, 43.28], [-7.6, -0.95, 43.37], [-7.59, -0.95, 41.19], [-6.14, 3.35, 41.18], [-6.14, 3.35, 39.08], [-7.59, -0.95, 39.08], [-7.59, -0.95, 36.98], [-6.15, 3.35, 36.99], [-6.14, 3.36, 34.86], [-7.6, -0.95, 34.89], [-7.61, -0.95, 32.79], [-6.15, 3.36, 32.87], [-6.15, 0.49, 43.28], [-7.6, 1.92, 43.37], [-7.59, 1.92, 41.19], [-6.14, 0.49, 41.18], [-6.14, 0.49, 39.08], [-7.59, 1.92, 39.08], [-7.59, 1.92, 36.98], [-6.15, 0.49, 36.99], [-6.14, 0.48, 34.86], [-7.59, 1.92, 34.89], [-7.58, 1.92, 32.8], [-6.15, 0.48, 32.87], [-9.04, 3.36, 43.28], [-10.49, -0.95, 43.37], [-10.49, -0.95, 41.19], [-9.04, 3.35, 41.18], [-9.04, 3.35, 39.08], [-10.49, -0.95, 39.08], [-10.49, -0.95, 36.97], [-9.04, 3.35, 36.99], [-9.04, 3.35, 34.86], [-10.49, -0.95, 34.88], [-10.51, -0.95, 32.81], [-9.04, 3.35, 32.87], [-9.04, 0.49, 43.28], [-10.49, 1.92, 43.37], [-10.49, 1.92, 41.19], [-9.04, 0.49, 41.18], [-9.04, 0.49, 39.08], [-10.49, 1.92, 39.08], [-10.49, 1.92, 36.98], [-9.04, 0.49, 36.99], [-9.04, 0.49, 34.86], [-10.49, 1.92, 34.89], [-10.47, 1.92, 32.78], [-9.04, 0.49, 32.87], [-0.35, 0.49, 43.28], [-1.8, 1.92, 43.37], [-1.8, 1.92, 41.19], [-0.35, 0.49, 41.18], [-0.35, 0.49, 39.08], [-1.8, 1.92, 39.08], [-1.8, 1.92, 36.97], [-0.35, 0.49, 36.99], [-0.35, 0.48, 34.86], [-1.8, 1.92, 34.88], [-1.81, 1.92, 32.82], [-0.35, 0.48, 32.87], [-0.35, 3.36, 43.28], [-1.8, 4.79, 43.37], [-1.8, 4.79, 41.19], [-0.35, 3.35, 41.18], [-0.35, 3.35, 39.08], [-1.8, 4.79, 39.08], [-1.8, 4.79, 36.98], [-0.35, 3.35, 36.99], [-0.35, 3.36, 34.86], [-1.8, 4.79, 34.89], [-1.8, 4.79, 32.77], [-0.35, 3.36, 32.87]], "relaxed_positions_A": [[-8.27, 0.96, 7.03], [-9.93, 1.91, 8.69], [-8.27, 0.95, 10.33], [-9.93, 1.91, 13.62], [-8.27, 0.96, 15.28], [-9.93, 1.91, 16.94], [-8.27, 0.96, 20.18], [-9.93, 1.91, 21.84], [-8.27, 0.96, 23.5], [-9.94, 1.9, 26.67], [-8.3, 0.94, 28.34], [-9.97, 1.91, 30.0], [-4.96, 0.96, 7.03], [-6.62, 1.91, 8.69], [-4.96, 0.95, 10.33], [-6.62, 1.91, 13.62], [-4.96, 0.96, 15.28], [-6.62, 1.91, 16.94], [-4.96, 0.96, 20.18], [-6.62, 1.91, 21.84], [-4.96, 0.96, 23.5], [-6.63, 1.9, 26.68], [-4.99, 0.94, 28.35], [-6.68, 1.92, 30.0], [-6.62, 3.82, 7.03], [-8.27, -0.96, 8.69], [-6.62, 3.82, 10.33], [-8.27, -0.96, 13.62], [-6.62, 3.82, 15.28], [-8.27, -0.96, 16.94], [-6.62, 3.82, 20.18], [-8.27, -0.96, 21.84], [-6.62, 3.82, 23.5], [-8.26, -0.97, 26.67], [-6.6, 3.81, 28.33], [-8.22, -0.96, 30.01], [-1.65, 0.96, 7.03], [-3.31, 1.91, 8.69], [-1.65, 0.95, 10.33], [-3.31, 1.91, 13.62], [-1.66, 0.96, 15.28], [-3.31, 1.91, 16.94], [-1.66, 0.96, 20.18], [-3.31, 1.91, 21.84], [-1.66, 0.96, 23.5], [-3.31, 1.89, 26.69], [-1.64, 0.95, 28.35], [-3.32, 1.92, 30.0], [-3.31, 3.82, 7.03], [-4.96, -0.96, 8.69], [-3.31, 3.82, 10.33], [-4.96, -0.96, 13.62], [-3.31, 3.82, 15.28], [-4.96, -0.96, 16.94], [-3.31, 3.82, 20.18], [-4.96, -0.96, 21.84], [-3.31, 3.82, 23.5], [-4.96, -0.96, 26.68], [-3.31, 3.82, 28.34], [-4.94, -0.96, 30.01], [-9.93, -1.91, 7.03], [-11.58, -0.96, 8.69], [-9.93, -1.91, 10.33], [0.0, 1.91, 13.62], [-9.93, -1.91, 15.28], [0.0, 1.91, 16.94], [-9.93, -1.91, 20.18], [0.0, 1.91, 21.84], [-9.93, -1.91, 23.5], [-11.58, -0.97, 26.68], [-9.9, -1.92, 28.34], [-11.53, -0.95, 30.0], [-11.58, 0.96, 7.03], [-1.65, 4.78, 8.69], [-11.58, 0.95, 10.33], [-1.66, 4.78, 13.62], [0.0, 3.82, 15.28], [-1.66, 4.78, 16.94], [0.0, 3.82, 20.18], [-1.66, 4.78, 21.84], [0.0, 3.82, 23.5], [-1.66, 4.78, 26.68], [-0.01, 3.81, 28.34], [-1.67, 4.77, 30.01], [-3.25, 3.37, 43.32], [-4.7, -0.94, 43.4], [-4.7, -0.94, 41.22], [-3.25, 3.36, 41.22], [-3.25, 3.36, 39.11], [-4.7, -0.94, 39.11], [-4.7, -0.94, 37.0], [-3.25, 3.36, 37.01], [-3.25, 3.38, 34.87], [-4.7, -0.94, 34.9], [-4.71, -0.94, 32.73], [-3.25, 3.37, 32.87], [-3.25, 0.5, 43.32], [-4.7, 1.93, 43.4], [-4.7, 1.93, 41.22], [-3.25, 0.5, 41.22], [-3.25, 0.5, 39.11], [-4.7, 1.93, 39.11], [-4.7, 1.93, 36.99], [-3.25, 0.5, 37.01], [-3.25, 0.48, 34.87], [-4.7, 1.93, 34.9], [-4.68, 1.93, 32.81], [-3.25, 0.49, 32.86], [-6.15, 3.37, 43.32], [-7.6, -0.94, 43.4], [-7.59, -0.94, 41.22], [-6.15, 3.36, 41.22], [-6.15, 3.36, 39.11], [-7.59, -0.94, 39.11], [-7.6, -0.94, 36.99], [-6.15, 3.36, 37.01], [-6.15, 3.37, 34.86], [-7.59, -0.94, 34.89], [-7.63, -0.94, 32.72], [-6.14, 3.37, 32.85], [-6.15, 0.5, 43.32], [-7.6, 1.93, 43.4], [-7.59, 1.93, 41.22], [-6.15, 0.5, 41.22], [-6.15, 0.5, 39.11], [-7.59, 1.93, 39.11], [-7.59, 1.93, 36.99], [-6.15, 0.5, 37.01], [-6.15, 0.49, 34.86], [-7.6, 1.93, 34.89], [-7.56, 1.93, 32.74], [-6.14, 0.49, 32.85], [-9.04, 3.37, 43.32], [-10.49, -0.94, 43.4], [-10.49, -0.94, 41.22], [-9.04, 3.36, 41.22], [-9.04, 3.36, 39.11], [-10.49, -0.94, 39.11], [-10.49, -0.94, 36.99], [-9.04, 3.36, 37.01], [-9.04, 3.36, 34.85], [-10.49, -0.94, 34.89], [-10.53, -0.94, 32.76], [-9.05, 3.36, 32.84], [-9.04, 0.5, 43.32], [-10.49, 1.93, 43.4], [-10.49, 1.93, 41.22], [-9.04, 0.5, 41.22], [-9.04, 0.5, 39.11], [-10.49, 1.93, 39.11], [-10.49, 1.93, 36.99], [-9.04, 0.5, 37.01], [-9.04, 0.5, 34.85], [-10.49, 1.93, 34.89], [-10.46, 1.92, 32.72], [-9.04, 0.5, 32.84], [-0.35, 0.5, 43.32], [-1.81, 1.93, 43.4], [-1.8, 1.93, 41.22], [-0.35, 0.5, 41.22], [-0.35, 0.5, 39.11], [-1.8, 1.93, 39.11], [-1.8, 1.93, 36.99], [-0.35, 0.5, 37.01], [-0.35, 0.49, 34.86], [-1.8, 1.93, 34.9], [-1.81, 1.93, 32.82], [-0.36, 0.49, 32.86], [-0.35, 3.37, 43.32], [-1.81, 4.8, 43.4], [-1.8, 4.8, 41.22], [-0.35, 3.36, 41.22], [-0.35, 3.36, 39.11], [-1.8, 4.8, 39.11], [-1.8, 4.8, 37.0], [-0.35, 3.36, 37.01], [-0.35, 3.37, 34.86], [-1.8, 4.8, 34.9], [-1.79, 4.79, 32.73], [-0.36, 3.37, 32.86]], "largest_force_eV_per_A": 0.039}, "run_times": ["structure search with the learned potential PET-MAD and D3 (180 atoms): 251 s on 16 vCPUs (AMD EPYC).", "r²SCAN+rVV10 potentials and edges of a bulk crystal in our DFT code (6 atoms): 5 s on 16 vCPUs (AMD EPYC).", "HSE06 band edges of a bulk crystal in our DFT code (6 atoms): 9 s on 16 vCPUs (AMD EPYC).", "r²SCAN+rVV10 relaxation of a slab in our DFT code, 5 runs (84 to 180 atoms): 96 to 822 s each on 16 vCPUs (AMD EPYC).", "r²SCAN+rVV10 single point of a slab in our DFT code, 2 runs (180 atoms): 210 to 421 s each on 60 vCPUs (AMD EPYC).", "r²SCAN+rVV10 single point of a slab in our DFT code, 3 runs (84 to 96 atoms): 80 to 168 s each on 16 vCPUs (AMD EPYC, Intel Xeon)."]}